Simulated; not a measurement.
{"series": "Reactions of InH2Cl in the gas: exchange at In–Cl", "what_changes": "the other molecule", "about": "These values are gathered from the members' own records, and the series may have further members that aren't given here. A pair of members is compared in the methods that have both. The methods disagree on it if two put it in opposite orders, each by more than any stated margin, and it's otherwise too close to tell if one is within that margin. Signs are counted likewise. A percentage is null where the mean size is within the margin. Agreement between methods doesn't show that they're right.", "quantities": [{"quantity": "the reaction's enthalpy at 298 K, in kJ/mol", "methods_and_checks": ["Single points in def2-TZVPD in PySCF, on ωB97X-D3(BJ) structures (or in a few cases ωB97X-V's) that the learned potential OrbMol-v2 proposed, with harmonic thermal terms. Each is one reaction of free molecules in the gas, which was listed by rule, and the pair may react faster in another way. Against measurements on small molecules, ωB97M-V missed three of our five marks. Its reaction enthalpies are off by 7 kJ/mol on average (8%) in 27 cases with no transition metal, which passed, and by 20 (24%) in 14 with one, which missed. Its 16 rates of abstraction are off threefold on average, which passed. Its 12 other rates are off twentyfold, and their changes between like cases by 106%, which missed. The worst are its only two of transition metals: Ti(NMe2)4 with NH3 is ten million times too slow, for no known reason, and Fe(CO)4 with H2, which changes spin, 20,000 times too fast. Its 20 activation energies are off by 7 kJ/mol (42%), which missed. In that order CCSD(T), which lacks that Ti case, is off by 6%, 16%, elevenfold, eightfold and 21%. Four more cases have no calculated rate. Nearly all the rates are of silanes and germanes, and none is of Mo, W, Ru, Rh or Ir, nor of an exchange between centres, a silylation, an addition to an oxo or a transfer of O."], "members": [{"member": "InH2Cl + AlH3 → InH3 + AlH2Cl", "ωB97M-V": -40.0, "PW6B95-D3(BJ)": -36.5, "PBE0-D3(BJ)": -37.9, "r²SCAN-D4": -39.2}, {"member": "InH2Cl + BH3 → InH3 + BH2Cl", "ωB97M-V": 24.2, "PW6B95-D3(BJ)": 25.2, "PBE0-D3(BJ)": 22.4, "r²SCAN-D4": 24.8}, {"member": "InH2Cl + H2 → InH3 + HCl", "ωB97M-V": 110.8, "PW6B95-D3(BJ)": 116.9, "PBE0-D3(BJ)": 111.7, "r²SCAN-D4": 119.8}, {"member": "InH2Cl + SiH4 → InH3 + SiH3Cl", "ωB97M-V": 36.3, "PW6B95-D3(BJ)": 40.8, "PBE0-D3(BJ)": 38.5, "r²SCAN-D4": 40.9}], "agreement": {"margin": 4.0, "all methods": {"on_each_member's_sign": {"agree": 4, "disagree": 0}, "on_each_pair's_order": {"agree": 6, "disagree": 0}}, "PW6B95-D3(BJ) against ωB97M-V": {"on_each_member's_sign": {"agree": 4, "disagree": 0}, "on_each_pair's_order": {"agree": 6, "disagree": 0}, "mean_difference": 3.78, "mean_absolute_difference_as_percent_of_the_mean_size": 7.1, "mean_absolute_difference_in_changes_between_members_as_percent_of_their_mean_size": 3.5}, "PBE0-D3(BJ) against ωB97M-V": {"on_each_member's_sign": {"agree": 4, "disagree": 0}, "on_each_pair's_order": {"agree": 6, "disagree": 0}, "mean_difference": 0.85, "mean_absolute_difference_as_percent_of_the_mean_size": 3.3, "mean_absolute_difference_in_changes_between_members_as_percent_of_their_mean_size": 2.8}, "r²SCAN-D4 against ωB97M-V": {"on_each_member's_sign": {"agree": 4, "disagree": 0}, "on_each_pair's_order": {"agree": 6, "disagree": 0}, "mean_difference": 3.75, "mean_absolute_difference_as_percent_of_the_mean_size": 7.1, "mean_absolute_difference_in_changes_between_members_as_percent_of_their_mean_size": 6.2}}}, {"quantity": "the enthalpy of the fastest path's highest saddle over the free reactants at 298 K, in kJ/mol", "methods_and_checks": ["Single points in def2-TZVPD in PySCF, on ωB97X-D3(BJ) structures (or in a few cases ωB97X-V's) that the learned potential OrbMol-v2 proposed, with harmonic thermal terms. Each is one reaction of free molecules in the gas, which was listed by rule, and the pair may react faster in another way. Against measurements on small molecules, ωB97M-V missed three of our five marks. Its reaction enthalpies are off by 7 kJ/mol on average (8%) in 27 cases with no transition metal, which passed, and by 20 (24%) in 14 with one, which missed. Its 16 rates of abstraction are off threefold on average, which passed. Its 12 other rates are off twentyfold, and their changes between like cases by 106%, which missed. The worst are its only two of transition metals: Ti(NMe2)4 with NH3 is ten million times too slow, for no known reason, and Fe(CO)4 with H2, which changes spin, 20,000 times too fast. Its 20 activation energies are off by 7 kJ/mol (42%), which missed. In that order CCSD(T), which lacks that Ti case, is off by 6%, 16%, elevenfold, eightfold and 21%. Four more cases have no calculated rate. Nearly all the rates are of silanes and germanes, and none is of Mo, W, Ru, Rh or Ir, nor of an exchange between centres, a silylation, an addition to an oxo or a transfer of O."], "members": [{"member": "InH2Cl + H2 → InH3 + HCl", "ωB97M-V": 121.3, "PW6B95-D3(BJ)": 119.8, "PBE0-D3(BJ)": 106.2, "r²SCAN-D4": 104.5}, {"member": "InH2Cl + SiH4 → InH3 + SiH3Cl", "ωB97M-V": 77.4, "PW6B95-D3(BJ)": 72.4, "PBE0-D3(BJ)": 67.1, "r²SCAN-D4": 66.5}], "agreement": {"margin": 4.0, "all methods": {"on_each_member's_sign": {"agree": 2, "disagree": 0}, "on_each_pair's_order": {"agree": 1, "disagree": 0}}, "PW6B95-D3(BJ) against ωB97M-V": {"on_each_member's_sign": {"agree": 2, "disagree": 0}, "on_each_pair's_order": {"agree": 1, "disagree": 0}, "mean_difference": -3.25, "mean_absolute_difference_as_percent_of_the_mean_size": 3.3, "mean_absolute_difference_in_changes_between_members_as_percent_of_their_mean_size": 8.0}, "PBE0-D3(BJ) against ωB97M-V": {"on_each_member's_sign": {"agree": 2, "disagree": 0}, "on_each_pair's_order": {"agree": 1, "disagree": 0}, "mean_difference": -12.7, "mean_absolute_difference_as_percent_of_the_mean_size": 12.8, "mean_absolute_difference_in_changes_between_members_as_percent_of_their_mean_size": 10.9}, "r²SCAN-D4 against ωB97M-V": {"on_each_member's_sign": {"agree": 2, "disagree": 0}, "on_each_pair's_order": {"agree": 1, "disagree": 0}, "mean_difference": -13.9, "mean_absolute_difference_as_percent_of_the_mean_size": 13.9, "mean_absolute_difference_in_changes_between_members_as_percent_of_their_mean_size": 13.4}}}]}